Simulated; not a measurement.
{"material": "P-3m1 Rb₂PtC₂(10-10) on P2₁/m ZrS₃(001)", "family": "junctions of semiconductors and insulators", "design": {"substrate": "ZrS3", "film": "Rb2PtC2", "fit": 1}, "method": "One abrupt interface between two stoichiometric slabs in vacuum, at 0 K, with the film strained to the substrate. Indices are on the axes of each space group's standard setting. Each crystal was relaxed beforehand in r²SCAN+rVV10 in VASP. The learned potential PET-MAD ranked its faces and endings, and with D3 chose the arrangement, and but for magnetic metals and some other magnets set the film's thinning and inner displacements and each slab's far face, which DFT holds as they are. r²SCAN+rVV10 in our DFT code (PAW, 480 eV, dipole correction) relaxed up to 6 Å on each side of the interface, and the same atoms of each slab alone, for up to three pairs of endings. The values are those of the pair with the highest work of separation less the cost of its two cuts, which is the potential's less what the bare slabs gain in DFT. Band edges are those of the unstrained bulk crystals in HSE06, plus any spin–orbit shift from r²SCAN in VASP, lined up by the atoms' potentials in each slab's middle, and followed to the interface along any field there.", "check_against_measurements": {"summary": "The valence offsets were compared with published measurements on 103 pairs, whatever face was measured, and the conduction offsets on 40, many of them derived from measured gaps. They were 0.91 and 0.93 eV off (root mean square). Half of the valence offsets were within 0.38 eV, but 19 missed by over 1 eV, and the worst by 3.9 eV. Sorted afterwards, those with a face that is said to be made neutral by a partly filled plane, or with a warning of a field, did no better than predicting no change, and those with a gap of over 6 eV were about 1.2 eV off. The work and the dipole are unchecked. About a fifth of the library was added after this comparison: most of its magnets, ordered alloys and semimetals, every crystal of over 24 atoms, and those with Pr, Nd or a noble gas.", "properties": {"valence offset": {"bar": "missed, with a mean error in a change of 0.92 eV, against a bar of 0.35 and 1.76 for predicting no change", "least_change_taken_as_resolved": "0.95 eV"}, "conduction offset": {"bar": "missed, with a mean error in a change of 0.70 eV, against a bar of 0.35 and 1.42 for predicting no change", "least_change_taken_as_resolved": "0.95 eV"}}}, "warnings": ["Nothing tests how far the two crystals would react in time, or whether this interface could be grown. Other faces, endings or oxygen contents can give very different values."], "caution": "Some of these results are doubtful; see the notes after them.", "substrate": {"formula": "ZrS3", "space_group": "P2_1/m", "lattice_lengths_A": [5.143, 3.637, 9.022], "face": "(001)", "cells_in_the_ending": 1, "outer_planes_before_relaxing": "S₂, Zr at 1.6 Å, S at 2.5 Å", "on_the_relaxed_bare_face": "each element's outermost atom lies at a depth of 0.0 Å for S and 1.6 Å for Zr", "hse06_gap_eV": 1.97, "r2scan_rvv10_gap_without_spin_orbit_coupling_eV": 1.43, "spin_orbit_coupling_included": true, "bare_ionisation_energy_eV": 6.61, "bare_electron_affinity_eV": 4.64}, "film": {"formula": "Rb2PtC2", "space_group": "P-3m1", "lattice_lengths_A": [5.352, 5.352, 5.191], "face": "(10-10)", "cells_in_the_ending": 1, "outer_planes_before_relaxing": "Rb, PtC₂ at 1.5 Å", "on_the_relaxed_bare_face": "each element's outermost atom lies at a depth of 0.0 Å for Rb, 1.4 Å for Pt and 1.4 Å for C", "note": "The lattice lengths are the unstrained crystal's, and the bare levels the strained film's.", "hse06_gap_eV": 1.49, "r2scan_rvv10_gap_without_spin_orbit_coupling_eV": 1.19, "spin_orbit_coupling_included": true, "bare_ionisation_energy_eV": 2.04, "bare_electron_affinity_eV": 0.56}, "fit": "2 cells of Rb₂PtC₂(10-10) on 3 of ZrS₃(001), with [0001] along [100], in 56.1 Å² and 122 atoms; the film is strained by +1.9% and −0.9% in the plane and −0.7% along its normal", "values": {"valence_offset_eV": 2.09, "conduction_offset_eV": 1.61, "work_of_separation_J_per_m2": 0.37, "shortest_distance_across_A": 3.33, "interface_dipole_eV": -2.47, "alignment": "a broken gap (type III), with the lower conduction edge in ZrS₃ and the higher valence edge in Rb₂PtC₂"}, "standard_errors": {"valence_offset_eV": 0.2, "conduction_offset_eV": 0.2, "interface_dipole_eV": 0.2}, "definitions": {"valence_offset_eV": "The film's valence edge less the substrate's.", "conduction_offset_eV": "The film's conduction edge less the substrate's.", "work_of_separation_J_per_m2": "The energy to part the interface into two relaxed slabs, with the film still strained.", "shortest_distance_across_A": "The shortest distance between an atom of the substrate and one of the film.", "interface_dipole_eV": "How far joining raises the film's levels against the substrate's, from where a common vacuum level puts them.", "standard_errors": "Rough allowances for tied endings, a field in a slab, charge in r²SCAN's bands or a semimetal's gap on the k-mesh. They aren't statistical, and leave out the method's own error."}, "search": ["the learned potential PET-MAD, with D3's dispersion, relaxed 32 placings, and has a work of separation of 0.64 J/m² for this one", "ZrS₃ ends, before relaxing and in one cell of its face, in S₂, Zr at 1.6 Å, S at 2.5 Å", "Rb₂PtC₂ ends, before relaxing and in one cell of its face, in Rb, PtC₂ at 1.5 Å"], "other_endings": [], "bonding": "shortest distance across 3.33 Å (Rb–S, the film's atom first); contacts within 1.17 times their covalent radii and 0.7 Å of both atoms' shortest: Rb–S 10.7 per nm² at 3.33–3.65 Å", "structure": {"cell_A": [[0.0, 5.143, 0.0], [-10.91, 0.0, 0.0], [0.0, 0.0, 61.44]], "symbols": "S S Zr S S Zr S S S S Zr S S Zr S S S S Zr S S Zr S S S S Zr S S Zr S S S S Zr S S Zr S S S S Zr S S Zr S S S S Zr S S Zr S S S S Zr S S Zr S S S S Zr S S Zr S S Rb Pt C C Rb Rb Pt C C Rb Rb Pt C C Rb Rb Pt C C Rb Rb Pt C C Rb Rb Pt C C Rb Rb Pt C C Rb Rb Pt C C Rb Rb Pt C C Rb Rb Pt C C Rb", "substrate_atoms": 72, "positions_from_the_learned_potential_A": [[-6.36, 5.06, 6.72], [-6.37, 1.98, 6.73], [-4.55, 0.95, 8.3], [-4.55, 3.52, 9.21], [-6.37, 0.94, 10.16], [-6.36, 3.52, 11.07], [-4.55, 2.47, 12.63], [-4.55, 4.54, 12.65], [-6.36, 1.09, 15.67], [-6.36, 3.15, 15.69], [-4.55, 2.11, 17.25], [-4.55, 4.68, 18.15], [-6.36, 2.11, 19.12], [-6.36, 4.68, 20.02], [-4.55, 3.64, 21.58], [-4.55, 0.56, 21.6], [-6.36, 2.25, 24.62], [-6.36, 4.31, 24.64], [-4.55, 3.27, 26.2], [-4.54, 0.7, 27.12], [-6.37, 3.27, 28.07], [-6.37, 0.7, 28.94], [-4.55, 4.82, 30.53], [-4.55, 1.74, 30.52], [-2.73, 5.06, 6.72], [-2.73, 1.98, 6.73], [-0.91, 0.95, 8.3], [-0.91, 3.52, 9.21], [-2.73, 0.94, 10.16], [-2.73, 3.52, 11.07], [-0.91, 2.47, 12.63], [-0.91, 4.54, 12.65], [-2.73, 1.09, 15.67], [-2.73, 3.15, 15.69], [-0.91, 2.11, 17.25], [-0.91, 4.68, 18.15], [-2.73, 2.11, 19.12], [-2.73, 4.68, 20.02], [-0.91, 3.64, 21.58], [-0.91, 0.56, 21.6], [-2.73, 2.25, 24.62], [-2.73, 4.31, 24.64], [-0.91, 3.27, 26.2], [-0.9, 0.7, 27.12], [-2.72, 3.27, 28.08], [-2.71, 0.7, 28.95], [-0.91, 4.81, 30.58], [-0.92, 1.73, 30.59], [-10.0, 5.06, 6.72], [-10.01, 1.98, 6.73], [-8.18, 0.95, 8.3], [-8.18, 3.52, 9.21], [-10.0, 0.94, 10.16], [-10.0, 3.52, 11.07], [-8.18, 2.47, 12.63], [-8.18, 4.54, 12.65], [-10.0, 1.09, 15.67], [-10.0, 3.15, 15.69], [-8.18, 2.11, 17.25], [-8.18, 4.68, 18.15], [-10.0, 2.11, 19.12], [-10.0, 4.68, 20.02], [-8.18, 3.64, 21.58], [-8.18, 0.56, 21.6], [-10.0, 2.25, 24.62], [-10.0, 4.31, 24.64], [-8.18, 3.27, 26.2], [-8.19, 0.7, 27.12], [-10.0, 3.27, 28.08], [-10.0, 0.7, 28.97], [-8.17, 4.81, 30.57], [-8.17, 1.73, 30.58], [-9.97, 0.94, 54.72], [-1.79, 4.21, 53.34], [-1.79, 2.27, 53.32], [-1.79, 1.01, 53.31], [-9.96, 3.07, 51.75], [-7.22, 0.82, 50.28], [-9.89, 4.62, 48.77], [-9.81, 2.67, 48.76], [-9.97, 1.42, 48.77], [-1.68, 3.16, 47.24], [-9.9, 0.9, 45.69], [-1.71, 4.62, 44.16], [-1.63, 2.67, 44.16], [-1.78, 1.42, 44.16], [-9.86, 3.16, 42.64], [-7.17, 0.9, 41.08], [-9.89, 4.62, 39.56], [-9.81, 2.67, 39.56], [-9.97, 1.42, 39.56], [-1.66, 3.19, 38.06], [-9.84, 1.05, 36.41], [-1.66, 4.73, 35.08], [-1.66, 2.79, 35.06], [-1.67, 1.52, 35.06], [-9.91, 3.32, 33.13], [-4.52, 0.94, 54.72], [-7.25, 4.21, 53.34], [-7.24, 2.27, 53.32], [-7.25, 1.01, 53.31], [-4.51, 3.07, 51.75], [-1.76, 0.82, 50.28], [-4.43, 4.62, 48.77], [-4.35, 2.67, 48.76], [-4.51, 1.42, 48.77], [-7.14, 3.16, 47.24], [-4.45, 0.9, 45.69], [-7.16, 4.62, 44.16], [-7.08, 2.67, 44.16], [-7.24, 1.42, 44.16], [-4.41, 3.16, 42.64], [-1.72, 0.9, 41.08], [-4.43, 4.62, 39.56], [-4.35, 2.67, 39.56], [-4.51, 1.42, 39.56], [-7.12, 3.19, 38.05], [-4.41, 0.97, 36.46], [-7.14, 4.69, 35.05], [-7.15, 2.75, 35.03], [-7.13, 1.48, 35.03], [-4.37, 3.27, 33.44]], "relaxed_positions_A": [[-6.36, 5.06, 6.72], [-6.37, 1.98, 6.73], [-4.55, 0.95, 8.3], [-4.55, 3.52, 9.21], [-6.37, 0.94, 10.16], [-6.36, 3.52, 11.07], [-4.55, 2.47, 12.63], [-4.55, 4.54, 12.65], [-6.36, 1.09, 15.67], [-6.36, 3.15, 15.69], [-4.55, 2.11, 17.25], [-4.55, 4.68, 18.15], [-6.36, 2.11, 19.12], [-6.36, 4.68, 20.02], [-4.55, 3.64, 21.58], [-4.55, 0.56, 21.6], [-6.36, 2.25, 24.62], [-6.36, 4.31, 24.64], [-4.55, 3.27, 26.2], [-4.54, 0.7, 27.1], [-6.37, 3.27, 28.08], [-6.38, 0.7, 28.94], [-4.55, 4.81, 30.54], [-4.55, 1.74, 30.52], [-2.73, 5.06, 6.72], [-2.73, 1.98, 6.73], [-0.91, 0.95, 8.3], [-0.91, 3.52, 9.21], [-2.73, 0.94, 10.16], [-2.73, 3.52, 11.07], [-0.91, 2.47, 12.63], [-0.91, 4.54, 12.65], [-2.73, 1.09, 15.67], [-2.73, 3.15, 15.69], [-0.91, 2.11, 17.25], [-0.91, 4.68, 18.15], [-2.73, 2.11, 19.12], [-2.73, 4.68, 20.02], [-0.91, 3.64, 21.58], [-0.91, 0.56, 21.6], [-2.73, 2.25, 24.62], [-2.73, 4.31, 24.64], [-0.91, 3.27, 26.2], [-0.9, 0.7, 27.1], [-2.72, 3.27, 28.08], [-2.71, 0.7, 28.95], [-0.91, 4.8, 30.57], [-0.91, 1.73, 30.58], [-10.0, 5.06, 6.72], [-10.01, 1.98, 6.73], [-8.18, 0.95, 8.3], [-8.18, 3.52, 9.21], [-10.0, 0.94, 10.16], [-10.0, 3.52, 11.07], [-8.18, 2.47, 12.63], [-8.18, 4.54, 12.65], [-10.0, 1.09, 15.67], [-10.0, 3.15, 15.69], [-8.18, 2.11, 17.25], [-8.18, 4.68, 18.15], [-10.0, 2.11, 19.12], [-10.0, 4.68, 20.02], [-8.18, 3.64, 21.58], [-8.18, 0.56, 21.6], [-10.0, 2.25, 24.62], [-10.0, 4.31, 24.64], [-8.18, 3.27, 26.2], [-8.19, 0.7, 27.1], [-10.0, 3.27, 28.08], [-10.0, 0.7, 28.97], [-8.18, 4.8, 30.56], [-8.17, 1.73, 30.57], [-9.99, 0.97, 54.74], [-1.81, 4.24, 53.36], [-1.81, 2.3, 53.34], [-1.81, 1.04, 53.33], [-9.98, 3.1, 51.77], [-7.23, 0.86, 50.3], [-9.91, 4.65, 48.79], [-9.83, 2.7, 48.79], [-9.98, 1.45, 48.79], [-1.7, 3.19, 47.27], [-9.92, 0.93, 45.71], [-1.72, 4.65, 44.19], [-1.64, 2.7, 44.18], [-1.8, 1.45, 44.19], [-9.88, 3.19, 42.66], [-7.19, 0.93, 41.1], [-9.91, 4.65, 39.58], [-9.83, 2.7, 39.58], [-9.98, 1.45, 39.58], [-1.67, 3.2, 38.07], [-9.85, 1.04, 36.48], [-1.66, 4.78, 35.01], [-1.65, 2.84, 35.0], [-1.66, 1.57, 34.99], [-9.9, 3.23, 33.25], [-4.54, 0.97, 54.74], [-7.27, 4.24, 53.36], [-7.26, 2.3, 53.34], [-7.27, 1.04, 53.33], [-4.53, 3.1, 51.77], [-1.78, 0.86, 50.3], [-4.45, 4.65, 48.79], [-4.37, 2.7, 48.79], [-4.53, 1.45, 48.79], [-7.15, 3.19, 47.27], [-4.46, 0.93, 45.71], [-7.18, 4.65, 44.19], [-7.1, 2.7, 44.18], [-7.26, 1.45, 44.19], [-4.43, 3.19, 42.66], [-1.74, 0.93, 41.1], [-4.45, 4.65, 39.58], [-4.37, 2.7, 39.58], [-4.53, 1.45, 39.58], [-7.13, 3.21, 38.06], [-4.41, 0.98, 36.51], [-7.15, 4.74, 34.99], [-7.16, 2.8, 34.98], [-7.14, 1.53, 34.97], [-4.38, 3.2, 33.5]], "largest_force_eV_per_A": 0.013}, "notes_on_the_results": {"warnings": ["The slab of Rb₂PtC₂ carries a field, by which its levels are put 0.15 eV higher at the interface than in its middle. The values are less sure for that.", "In r²SCAN's narrower gaps the two crystals' bands overlap, so charge that passes between them may make the offsets too small."]}, "run_times": ["structure search with the learned potential PET-MAD and D3 (122 atoms): 137 s on 16 vCPUs (Intel Xeon).", "r²SCAN+rVV10 potentials and edges of a bulk crystal in our DFT code, 2 runs (5 to 8 atoms): 4 to 8 s each on 16 vCPUs (AMD EPYC).", "HSE06 band edges of a bulk crystal in our DFT code, 2 runs (5 to 8 atoms): 6 to 9 s each on 16 vCPUs (AMD EPYC).", "r²SCAN+rVV10 relaxation of a slab in our DFT code, 3 runs (50 to 122 atoms): 48 to 431 s each on 16 vCPUs (AMD EPYC, Intel Xeon).", "r²SCAN+rVV10 single point of a slab in our DFT code, 3 runs (50 to 122 atoms): 16 to 138 s each on 16 vCPUs (AMD EPYC, Intel Xeon)."]}